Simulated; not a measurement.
{"material": "P-6m2 MoC(10-10) on F-43m InP(110)", "family": "metals on semiconductors and insulators", "design": {"substrate": "InP", "film": "MoC", "fit": 1}, "method": "One abrupt interface between two stoichiometric slabs in vacuum, at 0 K, with the film strained to the substrate. Indices are on the axes of each space group's standard setting. Each crystal was relaxed beforehand in r²SCAN+rVV10 in VASP. The learned potential PET-MAD ranked its faces and endings, and with D3 chose the arrangement, and but for magnetic metals and some other magnets set the film's thinning and inner displacements and each slab's far face, which DFT holds as they are. r²SCAN+rVV10 in our DFT code (PAW, 480 eV, dipole correction) relaxed up to 6 Å on each side of the interface, and the same atoms of each slab alone, for up to three pairs of endings. The values are those of the pair with the highest work of separation less the cost of its two cuts, which is the potential's less what the bare slabs gain in DFT. Band edges are those of the unstrained bulk crystals in HSE06, plus any spin–orbit shift from r²SCAN in VASP, lined up by the atoms' potentials in each slab's middle, and followed to the interface along any field there.", "check_against_measurements": {"summary": "The barriers were compared with published measurements on 249 pairs, whatever face was measured and with a pair's two barriers related by its measured gap, and were 0.45 eV off for electrons and 0.53 for holes (root mean square), with the largest misses on wide gaps. Their differences between two substrates under one metal beat predicting none, though for electrons only narrowly without the gaps of over 5 eV, but those between two metals on one substrate didn't: they were 0.44 eV off against 0.38, though 70% of those measured at 0.2 eV or more had the right sign. The works were compared with those of 62 pairs, mostly from liquid drops on ceramics or glass and then raised by 28% (the median by which the solid metals' calculated surface energies exceed their liquids' measured surface tensions), and were 0.76 J/m² too high on average, most of all on nitrides, SiC and diamond, and their differences were worse than predicting none (1.04 against 0.54 J/m²). The dipole is unchecked. Where two metals' barriers were calculated to differ by 0.65 eV or more, the measured difference was typically a third of that, so a ranking of metals is the calculation's, and may not hold in real contacts. The 25 electron barriers that were calculated at 0.6 eV or less, with 1.5 eV or more for holes, were 0.5 eV too low on average. About a fifth of the library was added after this comparison: most of its magnets, ordered alloys and semimetals, every crystal of over 24 atoms, and those with Pr, Nd or a noble gas. Eleven electron barriers with those metals, seven of them Cr's, were then 0.77 eV off, or 0.43 without Cr on BN, which was 2.2 eV too low. Three more were stopped unfinished.", "properties": {"electron barrier": {"bar": "missed, with an error in a change of substrate of 0.63 eV, against a bar of 0.40 and 1.31 for predicting no change", "least_change_taken_as_resolved": "0.65 eV"}, "hole barrier": {"bar": "missed, with an error in a change of substrate of 0.80 eV, against a bar of 0.40 and 1.71 for predicting no change", "least_change_taken_as_resolved": "0.8 eV"}}, "failed": {"a barrier's change between two metals on one substrate": "an error of 0.44 eV, against a bar of 0.40 and 0.38 for predicting no change", "work of separation": "an error in a change of 1.04 J/m², against a bar of 0.45 and 0.54 for predicting no change"}}, "known_limit": "Against measurements of liquid metals on crystals with a gap, this method's works of separation did worse than predicting no change. They are those of ideal, clean faces, and can be many times the measured ones, above all on diamond, SiC and nitrides. Our DFT code often warns that a k-mesh, which is shifted off Γ, lacks the crystal's symmetry. For 107 bulk crystals with that warning, the HSE06 gaps were within 0.1 eV of VASP's. Its effect on the slabs is untested.", "warnings": ["Nothing tests how far the two crystals would react in time, or whether this interface could be grown. Other faces, endings or oxygen contents can give very different values."], "caution": "Some of these results are doubtful; see the notes after them.", "substrate": {"formula": "InP", "space_group": "F-43m", "lattice_lengths_A": [5.886, 5.886, 5.886], "face": "(110)", "cells_in_the_ending": 1, "outer_planes_before_relaxing": "InP, InP at 2.1 Å", "on_the_relaxed_bare_face": "each element's outermost atom lies at a depth of 0.0 Å for P and 0.7 Å for In", "hse06_gap_eV": 1.38, "r2scan_rvv10_gap_without_spin_orbit_coupling_eV": 1.06, "spin_orbit_coupling_included": true, "bare_ionisation_energy_eV": 5.61, "bare_electron_affinity_eV": 4.23}, "film": {"formula": "MoC", "space_group": "P-6m2", "lattice_lengths_A": [2.909, 2.909, 2.82], "face": "(10-10)", "cells_in_the_ending": 1, "outer_planes_before_relaxing": "C, Mo at 0.8 Å, C at 2.5 Å", "on_the_relaxed_bare_face": "each element's outermost atom lies at a depth of 0.0 Å for C and 0.6 Å for Mo", "note": "The lattice lengths are the unstrained crystal's, and the bare levels the strained film's.", "bare_work_function_eV": 5.44}, "fit": "6 cells of MoC(10-10) on 2 of InP(110), with [1-210] along [001], in 49.0 Å² and 104 atoms; the film is strained by +1.2% and −1.6% in the plane and +0.1% along its normal", "values": {"electron_barrier_eV": 0.09, "hole_barrier_eV": 1.3, "work_of_separation_J_per_m2": 1.82, "shortest_distance_across_A": 1.82, "interface_dipole_eV": 1.12}, "standard_errors": {"electron_barrier_eV": 0.2, "hole_barrier_eV": 0.2, "interface_dipole_eV": 0.2}, "definitions": {"electron_barrier_eV": "The substrate's conduction edge less the Fermi level.", "hole_barrier_eV": "The Fermi level less the substrate's valence edge.", "work_of_separation_J_per_m2": "The energy to part the interface into two relaxed slabs, with the film still strained.", "shortest_distance_across_A": "The shortest distance between an atom of the substrate and one of the film.", "interface_dipole_eV": "How far joining raises the film's levels against the substrate's, from where a common vacuum level puts them.", "standard_errors": "Rough allowances for tied endings, a field in a slab, charge in r²SCAN's bands or a semimetal's gap on the k-mesh. They aren't statistical, and leave out the method's own error."}, "search": ["the learned potential PET-MAD, with D3's dispersion, relaxed 32 placings, and has a work of separation of 1.71 J/m² for this one", "InP ends, before relaxing and in one cell of its face, in InP, InP at 2.1 Å", "MoC ends, before relaxing and in one cell of its face, in C, Mo at 0.8 Å, C at 2.5 Å"], "other_endings": [], "bonding": "shortest distance across 1.82 Å (C–P, the film's atom first); contacts within 1.17 times their covalent radii and 0.7 Å of both atoms' shortest: C–P 4.1 per nm² at 1.82 Å, C–In 6.1 per nm² at 2.25–2.41 Å, Mo–In 2.0 per nm² at 2.84 Å", "structure": {"cell_A": [[0.0, 5.886, 0.0], [-8.324, 0.0, 0.0], [0.0, 0.0, 48.0]], "symbols": "In P In P In P In P In P In P In P In P In P In P In P In P In P In P In P In P In P In P In P In P In P In P Mo C Mo C Mo C Mo C Mo C Mo C Mo C Mo C Mo C Mo C Mo C Mo C Mo C Mo C Mo C Mo C Mo C Mo C Mo C Mo C Mo C Mo C Mo C Mo C Mo C Mo C Mo C Mo C Mo C Mo C", "substrate_atoms": 44, "positions_from_the_learned_potential_A": [[-4.16, 5.47, 7.88], [-2.08, 4.23, 7.22], [-2.08, 2.93, 9.44], [-4.16, 1.47, 9.54], [-4.16, 5.87, 11.63], [-2.08, 4.38, 11.57], [-2.08, 2.94, 13.68], [-4.16, 1.47, 13.68], [-4.16, 0.0, 15.76], [-2.08, 4.41, 15.76], [-2.08, 2.94, 17.84], [-4.16, 1.47, 17.84], [-4.16, 0.0, 19.92], [-2.08, 4.41, 19.92], [-2.08, 2.94, 22.0], [-4.16, 1.47, 22.0], [-4.16, 5.83, 24.03], [-2.05, 4.4, 24.11], [-2.04, 2.93, 26.2], [-4.16, 1.59, 25.97], [-4.16, 0.45, 28.12], [-2.32, 4.48, 28.24], [-0.0, 5.47, 7.88], [-6.24, 4.23, 7.22], [-6.24, 2.93, 9.44], [-8.32, 1.47, 9.54], [-8.32, 5.87, 11.63], [-6.24, 4.38, 11.57], [-6.24, 2.94, 13.68], [0.0, 1.47, 13.68], [0.0, 0.0, 15.76], [-6.24, 4.41, 15.76], [-6.24, 2.94, 17.84], [0.0, 1.47, 17.84], [0.0, 0.0, 19.92], [-6.24, 4.41, 19.92], [-6.24, 2.94, 22.0], [0.0, 1.47, 22.0], [-0.0, 0.01, 24.05], [-6.27, 4.41, 24.11], [-6.29, 2.93, 26.2], [-0.0, 1.42, 26.16], [-8.32, 5.77, 28.15], [-6.0, 4.48, 28.24], [-1.39, 5.41, 40.78], [-2.77, 3.94, 40.08], [-1.39, 3.94, 38.35], [-2.78, 2.47, 37.51], [-1.39, 5.41, 35.83], [-2.77, 3.94, 34.99], [-1.39, 3.93, 33.31], [-2.78, 2.48, 32.47], [-1.37, 2.44, 30.8], [-2.73, 3.95, 29.95], [-1.39, 2.46, 40.78], [-2.77, 0.99, 40.08], [-1.39, 1.0, 38.35], [-2.78, 5.41, 37.51], [-1.39, 2.47, 35.83], [-2.77, 1.0, 34.99], [-1.39, 1.0, 33.32], [-2.77, 5.41, 32.5], [-1.38, 5.41, 30.83], [-2.8, 1.01, 30.12], [-4.16, 5.41, 40.78], [-5.55, 3.94, 40.08], [-4.16, 3.94, 38.35], [-5.55, 2.47, 37.51], [-4.16, 5.41, 35.83], [-5.55, 3.94, 34.99], [-4.16, 3.93, 33.31], [-5.54, 2.48, 32.47], [-4.16, 2.46, 30.76], [-5.59, 3.95, 29.95], [-4.16, 2.46, 40.78], [-5.55, 0.99, 40.08], [-4.16, 1.0, 38.35], [-5.55, 5.41, 37.51], [-4.16, 2.47, 35.83], [-5.55, 1.0, 34.99], [-4.16, 1.0, 33.31], [-5.55, 5.41, 32.5], [-4.16, 5.44, 30.85], [-5.52, 1.01, 30.11], [-6.93, 5.41, 40.78], [-8.32, 3.94, 40.08], [-6.94, 3.94, 38.35], [-0.0, 2.47, 37.51], [-6.93, 5.41, 35.83], [-8.32, 3.94, 34.99], [-6.93, 3.93, 33.31], [-8.32, 2.46, 32.5], [-6.94, 2.44, 30.79], [-8.32, 3.91, 30.26], [-6.93, 2.46, 40.78], [-8.32, 0.99, 40.08], [-6.94, 1.0, 38.35], [-0.0, 5.41, 37.51], [-6.93, 2.47, 35.83], [-8.32, 1.0, 34.99], [-6.93, 1.0, 33.32], [-8.32, 5.41, 32.51], [-6.93, 5.41, 30.83], [-8.32, 0.98, 30.11]], "relaxed_positions_A": [[-4.16, 5.47, 7.88], [-2.08, 4.23, 7.22], [-2.08, 2.93, 9.44], [-4.16, 1.47, 9.54], [-4.16, 5.87, 11.63], [-2.08, 4.38, 11.57], [-2.08, 2.94, 13.68], [-4.16, 1.47, 13.68], [-4.16, 0.0, 15.76], [-2.08, 4.41, 15.76], [-2.08, 2.94, 17.84], [-4.16, 1.47, 17.84], [-4.16, 0.0, 19.92], [-2.08, 4.41, 19.92], [-2.08, 2.94, 22.0], [-4.16, 1.47, 22.0], [-4.16, 5.81, 24.04], [-2.05, 4.4, 24.11], [-2.05, 2.94, 26.22], [-4.16, 1.6, 25.95], [-4.16, 0.54, 28.16], [-2.36, 4.49, 28.25], [-0.0, 5.47, 7.88], [-6.24, 4.23, 7.22], [-6.24, 2.93, 9.44], [-8.32, 1.47, 9.54], [-8.32, 5.87, 11.63], [-6.24, 4.38, 11.57], [-6.24, 2.94, 13.68], [0.0, 1.47, 13.68], [0.0, 0.0, 15.76], [-6.24, 4.41, 15.76], [-6.24, 2.94, 17.84], [0.0, 1.47, 17.84], [0.0, 0.0, 19.92], [-6.24, 4.41, 19.92], [-6.24, 2.94, 22.0], [0.0, 1.47, 22.0], [0.0, 0.01, 24.06], [-6.28, 4.4, 24.11], [-6.28, 2.94, 26.22], [0.0, 1.43, 26.17], [-8.32, 5.75, 28.16], [-5.96, 4.49, 28.25], [-1.39, 5.4, 40.75], [-2.77, 3.93, 40.05], [-1.39, 3.93, 38.33], [-2.78, 2.46, 37.48], [-1.39, 5.4, 35.8], [-2.77, 3.93, 34.96], [-1.39, 3.93, 33.29], [-2.77, 2.47, 32.44], [-1.37, 2.45, 30.78], [-2.73, 3.95, 29.94], [-1.39, 2.46, 40.75], [-2.77, 0.98, 40.05], [-1.39, 0.99, 38.33], [-2.78, 5.4, 37.48], [-1.39, 2.46, 35.8], [-2.77, 0.99, 34.96], [-1.39, 0.99, 33.29], [-2.77, 5.4, 32.47], [-1.38, 5.4, 30.82], [-2.81, 1.01, 30.1], [-4.16, 5.4, 40.75], [-5.55, 3.93, 40.05], [-4.16, 3.93, 38.33], [-5.55, 2.46, 37.48], [-4.16, 5.4, 35.8], [-5.55, 3.93, 34.96], [-4.16, 3.93, 33.28], [-5.54, 2.47, 32.44], [-4.16, 2.46, 30.76], [-5.59, 3.95, 29.94], [-4.16, 2.46, 40.75], [-5.55, 0.98, 40.05], [-4.16, 0.99, 38.33], [-5.55, 5.4, 37.48], [-4.16, 2.46, 35.8], [-5.55, 0.99, 34.96], [-4.16, 1.0, 33.28], [-5.55, 5.4, 32.47], [-4.16, 5.42, 30.81], [-5.51, 1.01, 30.1], [-6.94, 5.4, 40.75], [-8.32, 3.93, 40.05], [-6.94, 3.93, 38.33], [-0.0, 2.46, 37.48], [-6.93, 5.4, 35.8], [-8.32, 3.93, 34.96], [-6.93, 3.93, 33.29], [-8.32, 2.45, 32.47], [-6.95, 2.45, 30.78], [-8.32, 3.9, 30.24], [-6.94, 2.46, 40.75], [-8.32, 0.98, 40.05], [-6.94, 0.99, 38.33], [-0.0, 5.4, 37.48], [-6.93, 2.46, 35.8], [-8.32, 0.99, 34.96], [-6.93, 0.99, 33.29], [-8.32, 5.4, 32.49], [-6.94, 5.4, 30.82], [-8.32, 0.98, 30.12]], "largest_force_eV_per_A": 0.01}, "notes_on_the_results": {"warnings": ["The Fermi level has reached r²SCAN's own conduction band, whose carriers hold it back, so the barriers are less sure. The edges are read just behind the relaxed atoms."]}, "run_times": ["structure search with the learned potential PET-MAD and D3 (104 atoms): 180 s on 16 vCPUs (AMD EPYC).", "r²SCAN+rVV10 potentials and edges of a bulk crystal in our DFT code (2 atoms): 13 s on 16 vCPUs (Intel Xeon).", "HSE06 band edges of a bulk crystal in our DFT code (2 atoms): 19 s on 16 vCPUs (Intel Xeon).", "r²SCAN+rVV10 relaxation of a slab in our DFT code, 3 runs (44 to 104 atoms): 59 to 658 s each on 16 vCPUs (Intel Xeon).", "r²SCAN+rVV10 single point of a slab in our DFT code, 3 runs (44 to 104 atoms): 41 to 270 s each on 16 vCPUs (Intel Xeon)."]}